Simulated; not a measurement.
{"material": "Cmc2₁ Zn₂PN₃(100) on F-43m AlSb(110)", "family": "junctions of semiconductors and insulators", "design": {"substrate": "AlSb", "film": "Zn2PN3", "fit": 1}, "method": "One abrupt interface between two stoichiometric slabs in vacuum, at 0 K, with the film strained to the substrate. Indices are on the axes of each space group's standard setting. Each crystal was relaxed beforehand in r²SCAN+rVV10 in VASP. The learned potential PET-MAD ranked its faces and endings, and with D3 chose the arrangement, and but for magnetic metals and some other magnets set the film's thinning and inner displacements and each slab's far face, which DFT holds as they are. r²SCAN+rVV10 in our DFT code (PAW, 480 eV, dipole correction) relaxed up to 6 Å on each side of the interface, and the same atoms of each slab alone, for up to three pairs of endings. The values are those of the pair with the highest work of separation less the cost of its two cuts, which is the potential's less what the bare slabs gain in DFT. Band edges are those of the unstrained bulk crystals in HSE06, plus any spin–orbit shift from r²SCAN in VASP, lined up by the atoms' potentials in each slab's middle, and followed to the interface along any field there.", "check_against_measurements": {"summary": "The valence offsets were compared with published measurements on 103 pairs, whatever face was measured, and the conduction offsets on 40, many of them derived from measured gaps. They were 0.91 and 0.93 eV off (root mean square). Half of the valence offsets were within 0.38 eV, but 19 missed by over 1 eV, and the worst by 3.9 eV. Sorted afterwards, those with a face that is said to be made neutral by a partly filled plane, or with a warning of a field, did no better than predicting no change, and those with a gap of over 6 eV were about 1.2 eV off. The work and the dipole are unchecked. About a fifth of the library was added after this comparison: most of its magnets, ordered alloys and semimetals, every crystal of over 24 atoms, and those with Pr, Nd or a noble gas.", "properties": {"valence offset": {"bar": "missed, with a mean error in a change of 0.92 eV, against a bar of 0.35 and 1.76 for predicting no change", "least_change_taken_as_resolved": "0.95 eV"}, "conduction offset": {"bar": "missed, with a mean error in a change of 0.70 eV, against a bar of 0.35 and 1.42 for predicting no change", "least_change_taken_as_resolved": "0.95 eV"}}}, "known_limit": "Our DFT code often warns that a k-mesh, which is shifted off Γ, lacks the crystal's symmetry. For 107 bulk crystals with that warning, the HSE06 gaps were within 0.1 eV of VASP's. Its effect on the slabs is untested.", "warnings": ["Nothing tests how far the two crystals would react in time, or whether this interface could be grown. Other faces, endings or oxygen contents can give very different values."], "caution": "Some of these results are doubtful; see the notes after them.", "substrate": {"formula": "AlSb", "space_group": "F-43m", "lattice_lengths_A": [6.165, 6.165, 6.165], "face": "(110)", "cells_in_the_ending": 1, "outer_planes_before_relaxing": "AlSb, AlSb at 2.2 Å", "on_the_relaxed_bare_face": "each element's outermost atom lies at a depth of 0.0 Å for Sb and 0.8 Å for Al", "hse06_gap_eV": 1.55, "r2scan_rvv10_gap_without_spin_orbit_coupling_eV": 1.45, "spin_orbit_coupling_included": true, "bare_ionisation_energy_eV": 5.07, "bare_electron_affinity_eV": 3.51}, "film": {"formula": "Zn2PN3", "space_group": "Cmc2_1", "lattice_lengths_A": [9.309, 5.438, 4.92], "face": "(100)", "cells_in_the_ending": 1, "outer_planes_before_relaxing": "Zn₂N₂, P₂N₂ at 1.5 Å, Zn₂N₂ at 3.0 Å", "on_the_relaxed_bare_face": "each element's outermost atom lies at a depth of 0.0 Å for N, 0.1 Å for Zn and 1.3 Å for P", "note": "The lattice lengths are the unstrained crystal's, and the bare levels the strained film's.", "hse06_gap_eV": 4.21, "r2scan_rvv10_gap_without_spin_orbit_coupling_eV": 3.13, "spin_orbit_coupling_included": true, "bare_ionisation_energy_eV": 6.09, "bare_electron_affinity_eV": 1.88}, "fit": "4 cells of Zn₂PN₃(100) on 4 of AlSb(110), with [01-1] along [1-1-2], in 107.5 Å² and 280 atoms; the film is strained by +4.7% and −4.1% in the plane and −0.2% along its normal", "values": {"valence_offset_eV": -1.59, "conduction_offset_eV": 1.07, "work_of_separation_J_per_m2": 0.87, "shortest_distance_across_A": 1.86, "interface_dipole_eV": -0.57, "alignment": "straddling (type I), with the lower conduction edge in AlSb and the higher valence edge in AlSb"}, "standard_errors": {}, "definitions": {"valence_offset_eV": "The film's valence edge less the substrate's.", "conduction_offset_eV": "The film's conduction edge less the substrate's.", "work_of_separation_J_per_m2": "The energy to part the interface into two relaxed slabs, with the film still strained.", "shortest_distance_across_A": "The shortest distance between an atom of the substrate and one of the film.", "interface_dipole_eV": "How far joining raises the film's levels against the substrate's, from where a common vacuum level puts them."}, "search": ["the learned potential PET-MAD, with D3's dispersion, relaxed 32 placings, and has a work of separation of 0.85 J/m² for this one", "AlSb ends, before relaxing and in one cell of its face, in AlSb, AlSb at 2.2 Å", "Zn₂PN₃ ends, before relaxing and in one cell of its face, in Zn₂N₂, P₂N₂ at 1.5 Å, Zn₂N₂ at 3.0 Å"], "other_endings": [], "bonding": "shortest distance across 1.86 Å (N–Al, the film's atom first); contacts within 1.17 times their covalent radii and 0.7 Å of both atoms' shortest: N–Al 3.7 per nm² at 1.86–1.90 Å, Zn–Al 0.9 per nm² at 2.40 Å, Zn–Sb 3.7 per nm² at 2.57–2.74 Å", "structure": {"cell_A": [[4.359, 6.165, 0.0], [-13.078, 6.165, 0.0], [0.0, 0.0, 56.0]], "symbols": "Al Sb Al Sb Al Sb Al Sb Al Sb Al Sb Al Sb Al Sb Al Sb Al Sb Al Sb Al Sb Al Sb Al Sb Al Sb Al Sb Al Sb Al Sb Al Sb Al Sb Al Sb Al Sb Al Sb Al Sb Al Sb Al Sb Al Sb Al Sb Al Sb Al Sb Al Sb Al Sb Al Sb Al Sb Al Sb Al Sb Al Sb Al Sb Al Sb Al Sb Al Sb Al Sb Al Sb Al Sb Zn Zn N N P P N N N N Zn Zn Zn Zn N N P P N N N N Zn Zn Zn Zn N N P P N N N N Zn Zn Zn Zn N N P P N N N N Zn Zn Zn Zn N N P P N N N N Zn Zn Zn Zn N N P P N N N N Zn Zn Zn Zn N N P P N N N N Zn Zn Zn Zn N N P P N N N N Zn Zn Zn Zn N N P P N N N N Zn Zn Zn Zn N N P P N N N N Zn Zn Zn Zn N N P P N N N N Zn Zn Zn Zn N N P P N N N N Zn Zn Zn Zn N N P P N N N N Zn Zn Zn Zn N N P P N N N N Zn Zn Zn Zn N N P P N N N N Zn Zn Zn Zn N N P P N N N N Zn Zn", "substrate_atoms": 88, "positions_from_the_learned_potential_A": [[-8.73, 6.65, 8.38], [-6.54, 7.9, 7.57], [-6.54, 9.22, 9.9], [-8.72, 10.77, 10.04], [-8.72, 6.19, 12.2], [-6.54, 7.74, 12.15], [-6.54, 9.25, 14.36], [-8.72, 10.79, 14.36], [-8.72, 6.17, 16.54], [-6.54, 7.71, 16.54], [-6.54, 9.25, 18.72], [-8.72, 10.79, 18.72], [-8.72, 6.17, 20.9], [-6.54, 7.71, 20.9], [-6.54, 9.25, 23.08], [-8.72, 10.79, 23.08], [-8.67, 6.07, 25.36], [-6.56, 7.74, 25.3], [-6.66, 9.33, 27.51], [-8.9, 11.02, 27.35], [-8.63, 5.98, 29.8], [-6.32, 7.16, 29.01], [-4.37, 6.65, 8.38], [-2.18, 7.9, 7.57], [-2.18, 9.22, 9.9], [-8.72, 4.61, 10.04], [-4.36, 6.19, 12.2], [-2.18, 7.74, 12.15], [-2.18, 9.25, 14.36], [-8.72, 4.62, 14.36], [-4.36, 6.17, 16.54], [-2.18, 7.71, 16.54], [-6.54, 3.08, 18.72], [-8.72, 4.62, 18.72], [-4.36, 6.17, 20.9], [-2.18, 7.71, 20.9], [-6.54, 3.08, 23.08], [-8.72, 4.62, 23.08], [-4.34, 6.14, 25.36], [-2.16, 7.7, 25.21], [-6.33, 3.25, 27.22], [-8.69, 4.46, 27.58], [-3.84, 7.02, 29.91], [-1.52, 7.84, 29.24], [-0.01, 0.49, 8.38], [-10.9, 7.9, 7.57], [-10.9, 9.22, 9.9], [0.0, 4.61, 10.04], [-0.0, 0.02, 12.2], [-10.9, 7.74, 12.15], [2.18, 3.08, 14.36], [0.0, 4.62, 14.36], [-0.0, 0.0, 16.54], [-10.9, 7.71, 16.54], [2.18, 3.08, 18.72], [0.0, 4.62, 18.72], [4.36, 6.17, 20.9], [-10.9, 7.71, 20.9], [2.18, 3.08, 23.08], [0.0, 4.62, 23.08], [-0.04, 0.1, 25.14], [-10.84, 7.61, 25.12], [-10.85, 9.29, 27.11], [-0.07, 4.33, 27.45], [-12.33, 6.44, 30.22], [-10.39, 7.77, 29.11], [-0.01, 6.65, 8.38], [-2.18, 1.73, 7.57], [-2.18, 3.06, 9.9], [-4.36, 4.61, 10.04], [-0.0, 6.19, 12.2], [-2.18, 1.57, 12.15], [-2.18, 3.08, 14.36], [-4.36, 4.62, 14.36], [-0.0, 6.17, 16.54], [-2.18, 1.54, 16.54], [-2.18, 3.08, 18.72], [-4.36, 4.62, 18.72], [0.0, 6.17, 20.9], [-2.18, 1.54, 20.9], [-2.18, 3.08, 23.08], [-4.36, 4.62, 23.08], [-0.07, 6.06, 25.32], [-2.28, 1.49, 25.19], [-2.26, 2.84, 27.46], [-4.19, 4.77, 27.71], [0.02, 5.8, 29.67], [2.68, 6.84, 29.1], [-2.97, 7.0, 48.34], [-0.93, 5.14, 48.33], [-2.87, 5.07, 48.42], [-1.28, 7.99, 48.43], [-0.41, 7.85, 47.08], [-3.55, 4.48, 47.08], [0.23, 6.28, 47.06], [-4.53, 7.4, 47.07], [-1.27, 7.99, 45.7], [-2.88, 5.06, 45.71], [-0.87, 5.24, 45.48], [-3.08, 7.06, 45.49], [-0.36, 7.83, 43.94], [-3.59, 4.48, 43.94], [-0.14, 5.83, 43.73], [-4.01, 7.23, 43.73], [-3.12, 7.09, 42.39], [-0.83, 5.23, 42.39], [-2.49, 5.52, 42.39], [-1.79, 8.16, 42.39], [-4.01, 7.23, 41.05], [-0.14, 5.82, 41.06], [-3.59, 4.48, 40.86], [-0.36, 7.83, 40.86], [-3.09, 7.06, 39.28], [-0.86, 5.25, 39.28], [-2.87, 5.05, 39.08], [-1.29, 8.0, 39.09], [-0.4, 7.86, 37.75], [-3.56, 4.46, 37.75], [0.24, 6.29, 37.75], [-4.52, 7.39, 37.75], [-1.27, 7.99, 36.39], [-2.86, 5.07, 36.41], [-0.85, 5.29, 36.16], [-3.07, 7.07, 36.22], [-0.34, 7.85, 34.62], [-3.59, 4.48, 34.68], [-0.15, 5.85, 34.3], [-3.95, 7.21, 34.4], [-3.09, 7.11, 33.04], [-0.8, 5.23, 32.95], [-2.46, 5.55, 32.91], [-1.77, 8.18, 33.06], [-4.06, 7.31, 31.74], [-0.06, 5.77, 31.58], [-3.67, 4.34, 31.8], [-0.37, 7.91, 31.53], [-9.51, 10.08, 48.34], [-7.47, 8.22, 48.33], [-9.41, 8.15, 48.42], [-7.82, 11.08, 48.43], [-6.95, 10.93, 47.08], [-10.09, 7.56, 47.08], [-6.31, 9.37, 47.06], [2.01, 4.31, 47.07], [-7.81, 11.08, 45.7], [-9.42, 8.14, 45.71], [-7.41, 8.32, 45.48], [-9.62, 10.14, 45.49], [-6.89, 10.91, 43.94], [-10.13, 7.57, 43.94], [-6.68, 8.91, 43.73], [2.53, 4.15, 43.73], [-9.66, 10.17, 42.39], [-7.37, 8.32, 42.39], [-9.02, 8.6, 42.39], [-8.33, 11.24, 42.39], [2.53, 4.15, 41.05], [-6.68, 8.91, 41.06], [-10.13, 7.56, 40.86], [-6.9, 10.91, 40.86], [-9.63, 10.14, 39.28], [-7.4, 8.33, 39.28], [-9.41, 8.14, 39.08], [-7.83, 11.09, 39.09], [-6.94, 10.94, 37.75], [-10.1, 7.55, 37.75], [-6.3, 9.38, 37.75], [2.02, 4.3, 37.75], [-7.81, 11.08, 36.4], [-9.39, 8.12, 36.42], [-7.39, 8.33, 36.25], [-9.6, 10.13, 36.26], [-6.89, 10.9, 34.6], [-10.15, 7.55, 34.67], [-6.65, 8.91, 34.51], [2.49, 4.1, 34.55], [-9.7, 10.17, 33.21], [-7.38, 8.35, 33.17], [-9.04, 8.59, 33.18], [-8.42, 11.23, 33.27], [2.52, 4.15, 31.87], [-6.73, 8.95, 31.84], [-10.03, 7.58, 31.66], [-7.55, 10.34, 30.85], [-1.88, 2.38, 48.34], [0.16, 0.52, 48.33], [2.58, 6.61, 48.42], [-0.19, 3.37, 48.43], [0.68, 3.23, 47.08], [1.9, 6.02, 47.08], [-11.76, 7.82, 47.06], [-3.44, 2.77, 47.07], [-0.18, 3.37, 45.7], [2.57, 6.6, 45.71], [0.22, 0.61, 45.48], [-1.99, 2.44, 45.49], [0.73, 3.21, 43.94], [1.86, 6.03, 43.94], [-12.13, 7.37, 43.73], [-2.92, 2.61, 43.73], [-2.04, 2.46, 42.39], [0.26, 0.61, 42.39], [-1.4, 0.9, 42.39], [-0.7, 3.53, 42.39], [-2.92, 2.61, 41.05], [-12.13, 7.36, 41.06], [1.86, 6.02, 40.86], [0.73, 3.2, 40.86], [-2.0, 2.44, 39.28], [0.23, 0.63, 39.28], [2.58, 6.6, 39.08], [-0.2, 3.38, 39.09], [0.69, 3.23, 37.75], [1.89, 6.0, 37.75], [-11.75, 7.83, 37.75], [-3.43, 2.76, 37.75], [-0.22, 3.41, 36.42], [2.57, 6.61, 36.41], [0.21, 0.61, 36.26], [-1.99, 2.44, 36.22], [0.7, 3.21, 34.69], [1.85, 6.0, 34.66], [-12.17, 7.39, 34.51], [-2.89, 2.64, 34.44], [-2.06, 2.45, 33.06], [0.23, 0.54, 33.22], [-1.42, 0.89, 33.12], [-0.71, 3.53, 33.01], [-2.93, 2.57, 31.73], [-12.12, 7.3, 31.89], [2.03, 6.0, 31.59], [0.93, 3.1, 31.9], [-8.42, 5.46, 48.34], [-6.38, 3.6, 48.33], [-3.96, 9.69, 48.42], [-6.73, 6.45, 48.43], [-5.86, 6.31, 47.08], [-4.64, 9.1, 47.08], [-5.22, 4.74, 47.06], [-9.98, 5.86, 47.07], [-6.72, 6.45, 45.7], [-3.97, 9.68, 45.71], [-6.32, 3.7, 45.48], [-8.53, 5.52, 45.49], [-5.8, 6.29, 43.94], [-4.68, 9.11, 43.94], [-5.59, 4.28, 43.73], [-9.46, 5.69, 43.73], [-8.57, 5.54, 42.39], [-6.28, 3.69, 42.39], [-7.93, 3.98, 42.39], [-7.24, 6.62, 42.39], [-9.46, 5.69, 41.05], [-5.59, 4.28, 41.06], [-4.68, 9.11, 40.86], [-5.81, 6.29, 40.86], [-8.54, 5.52, 39.28], [-6.31, 3.71, 39.28], [-3.96, 9.68, 39.08], [-6.74, 6.46, 39.09], [-5.85, 6.32, 37.75], [-4.65, 9.09, 37.75], [-5.21, 4.75, 37.75], [-9.96, 5.85, 37.75], [-6.73, 6.45, 36.4], [-3.95, 9.7, 36.42], [-6.31, 3.71, 36.23], [-8.56, 5.54, 36.16], [-5.78, 6.28, 34.66], [-4.66, 9.08, 34.69], [-5.58, 4.27, 34.47], [-9.48, 5.7, 34.32], [-8.5, 5.57, 33.04], [-6.25, 3.73, 33.08], [-7.91, 3.99, 33.12], [-7.2, 6.65, 33.19], [-9.15, 5.72, 31.57], [-5.59, 4.39, 31.79], [-4.84, 9.17, 31.92], [-5.98, 6.31, 31.55]], "relaxed_positions_A": [[-8.73, 6.65, 8.38], [-6.54, 7.9, 7.57], [-6.54, 9.22, 9.9], [-8.72, 10.77, 10.04], [-8.72, 6.19, 12.2], [-6.54, 7.74, 12.15], [-6.54, 9.25, 14.36], [-8.72, 10.79, 14.36], [-8.72, 6.17, 16.54], [-6.54, 7.71, 16.54], [-6.54, 9.25, 18.72], [-8.72, 10.79, 18.72], [-8.72, 6.17, 20.9], [-6.54, 7.71, 20.9], [-6.54, 9.25, 23.08], [-8.72, 10.79, 23.08], [-8.65, 6.08, 25.35], [-6.56, 7.76, 25.33], [-6.68, 9.37, 27.56], [-8.91, 11.05, 27.35], [-8.64, 5.99, 29.8], [-6.33, 7.15, 28.94], [-4.37, 6.65, 8.38], [-2.18, 7.9, 7.57], [-2.18, 9.22, 9.9], [-8.72, 4.61, 10.04], [-4.36, 6.19, 12.2], [-2.18, 7.74, 12.15], [-2.18, 9.25, 14.36], [-8.72, 4.62, 14.36], [-4.36, 6.17, 16.54], [-2.18, 7.71, 16.54], [-6.54, 3.08, 18.72], [-8.72, 4.62, 18.72], [-4.36, 6.17, 20.9], [-2.18, 7.71, 20.9], [-6.54, 3.08, 23.08], [-8.72, 4.62, 23.08], [-4.33, 6.16, 25.39], [-2.15, 7.72, 25.23], [-6.34, 3.26, 27.26], [-8.7, 4.48, 27.58], [-3.86, 6.89, 29.88], [-1.55, 7.81, 29.24], [-0.01, 0.49, 8.38], [-10.9, 7.9, 7.57], [-10.9, 9.22, 9.9], [0.0, 4.61, 10.04], [-0.0, 0.02, 12.2], [-10.9, 7.74, 12.15], [2.18, 3.08, 14.36], [0.0, 4.62, 14.36], [0.0, 0.0, 16.54], [-10.9, 7.71, 16.54], [2.18, 3.08, 18.72], [0.0, 4.62, 18.72], [4.36, 6.17, 20.9], [-10.9, 7.71, 20.9], [2.18, 3.08, 23.08], [0.0, 4.62, 23.08], [-0.04, 0.11, 25.13], [-10.84, 7.61, 25.11], [-10.84, 9.28, 27.1], [-0.06, 4.33, 27.45], [-12.32, 6.4, 30.21], [-10.39, 7.83, 29.16], [-0.01, 6.65, 8.38], [-2.18, 1.73, 7.57], [-2.18, 3.06, 9.9], [-4.36, 4.61, 10.04], [-0.0, 6.19, 12.2], [-2.18, 1.57, 12.15], [-2.18, 3.08, 14.36], [-4.36, 4.62, 14.36], [0.0, 6.17, 16.54], [-2.18, 1.54, 16.54], [-2.18, 3.08, 18.72], [-4.36, 4.62, 18.72], [0.0, 6.17, 20.9], [-2.18, 1.54, 20.9], [-2.18, 3.08, 23.08], [-4.36, 4.62, 23.08], [-0.07, 6.07, 25.32], [-2.28, 1.49, 25.17], [-2.24, 2.84, 27.44], [-4.15, 4.73, 27.76], [0.03, 5.79, 29.67], [2.67, 6.84, 29.07], [-2.96, 6.99, 48.34], [-0.92, 5.13, 48.32], [-2.87, 5.06, 48.41], [-1.28, 7.98, 48.42], [-0.41, 7.84, 47.08], [-3.55, 4.47, 47.08], [0.23, 6.27, 47.06], [-4.52, 7.39, 47.06], [-1.27, 7.98, 45.7], [-2.88, 5.05, 45.71], [-0.87, 5.23, 45.47], [-3.08, 7.05, 45.48], [-0.35, 7.82, 43.93], [-3.59, 4.48, 43.93], [-0.14, 5.82, 43.73], [-4.01, 7.22, 43.73], [-3.12, 7.08, 42.39], [-0.83, 5.22, 42.39], [-2.48, 5.51, 42.39], [-1.79, 8.15, 42.39], [-4.01, 7.22, 41.05], [-0.14, 5.81, 41.06], [-3.59, 4.47, 40.86], [-0.36, 7.82, 40.86], [-3.09, 7.05, 39.28], [-0.86, 5.24, 39.28], [-2.87, 5.05, 39.08], [-1.29, 8.0, 39.09], [-0.4, 7.85, 37.75], [-3.56, 4.45, 37.75], [0.24, 6.28, 37.75], [-4.51, 7.38, 37.75], [-1.26, 7.98, 36.39], [-2.86, 5.06, 36.41], [-0.85, 5.27, 36.14], [-3.06, 7.05, 36.2], [-0.33, 7.85, 34.6], [-3.59, 4.47, 34.66], [-0.15, 5.85, 34.29], [-3.95, 7.2, 34.39], [-3.08, 7.1, 33.02], [-0.8, 5.22, 32.94], [-2.46, 5.54, 32.9], [-1.77, 8.18, 33.06], [-4.05, 7.31, 31.71], [-0.05, 5.75, 31.57], [-3.67, 4.35, 31.7], [-0.37, 7.94, 31.52], [-9.5, 10.08, 48.34], [-7.46, 8.22, 48.32], [-9.41, 8.14, 48.41], [-7.82, 11.07, 48.42], [-6.95, 10.92, 47.08], [-10.09, 7.55, 47.08], [-6.3, 9.36, 47.06], [2.02, 4.3, 47.06], [-7.81, 11.07, 45.7], [-9.42, 8.13, 45.71], [-7.41, 8.31, 45.47], [-9.62, 10.14, 45.48], [-6.89, 10.9, 43.93], [-10.13, 7.56, 43.93], [-6.68, 8.9, 43.73], [2.53, 4.14, 43.73], [-9.66, 10.16, 42.39], [-7.37, 8.31, 42.39], [-9.02, 8.59, 42.39], [-8.33, 11.23, 42.39], [2.53, 4.14, 41.05], [-6.68, 8.9, 41.06], [-10.13, 7.55, 40.86], [-6.9, 10.9, 40.86], [-9.63, 10.13, 39.28], [-7.4, 8.32, 39.28], [-9.4, 8.13, 39.08], [-7.82, 11.08, 39.09], [-6.94, 10.93, 37.75], [-10.1, 7.54, 37.75], [-6.3, 9.37, 37.75], [2.03, 4.3, 37.75], [-7.8, 11.07, 36.4], [-9.39, 8.11, 36.42], [-7.39, 8.31, 36.24], [-9.59, 10.12, 36.25], [-6.88, 10.88, 34.59], [-10.15, 7.53, 34.67], [-6.65, 8.9, 34.51], [2.48, 4.1, 34.56], [-9.7, 10.16, 33.21], [-7.38, 8.34, 33.17], [-9.04, 8.59, 33.22], [-8.43, 11.23, 33.3], [2.54, 4.15, 31.87], [-6.75, 8.93, 31.83], [-10.05, 7.55, 31.72], [-7.62, 10.27, 30.8], [-1.87, 2.37, 48.34], [0.17, 0.51, 48.32], [2.58, 6.6, 48.41], [-0.19, 3.36, 48.42], [0.68, 3.22, 47.08], [1.9, 6.01, 47.08], [-11.75, 7.81, 47.06], [-3.43, 2.76, 47.06], [-0.18, 3.36, 45.7], [2.57, 6.59, 45.71], [0.22, 0.6, 45.47], [-1.99, 2.43, 45.48], [0.74, 3.2, 43.93], [1.86, 6.02, 43.93], [-12.13, 7.36, 43.73], [-2.92, 2.6, 43.73], [-2.03, 2.45, 42.39], [0.26, 0.6, 42.39], [-1.39, 0.89, 42.39], [-0.7, 3.52, 42.39], [-2.92, 2.6, 41.05], [-12.13, 7.36, 41.06], [1.86, 6.01, 40.86], [0.73, 3.19, 40.86], [-2.0, 2.43, 39.28], [0.23, 0.62, 39.28], [2.58, 6.59, 39.08], [-0.2, 3.37, 39.09], [0.69, 3.22, 37.75], [1.89, 5.99, 37.75], [-11.75, 7.82, 37.75], [-3.42, 2.75, 37.75], [-0.21, 3.4, 36.42], [2.57, 6.6, 36.41], [0.22, 0.59, 36.25], [-1.98, 2.43, 36.21], [0.7, 3.21, 34.67], [1.85, 6.0, 34.64], [-12.17, 7.39, 34.51], [-2.88, 2.64, 34.44], [-2.05, 2.45, 33.05], [0.22, 0.54, 33.22], [-1.42, 0.89, 33.12], [-0.7, 3.53, 33.02], [-2.92, 2.58, 31.72], [-12.12, 7.28, 31.88], [2.03, 6.0, 31.59], [0.93, 3.08, 31.82], [-8.41, 5.45, 48.34], [-6.37, 3.59, 48.32], [-3.96, 9.68, 48.41], [-6.73, 6.44, 48.42], [-5.86, 6.3, 47.08], [-4.64, 9.09, 47.08], [-5.21, 4.73, 47.06], [-9.97, 5.85, 47.06], [-6.72, 6.44, 45.7], [-3.97, 9.67, 45.71], [-6.32, 3.69, 45.47], [-8.53, 5.51, 45.48], [-5.8, 6.28, 43.93], [-4.68, 9.1, 43.93], [-5.59, 4.27, 43.73], [-9.46, 5.68, 43.73], [-8.57, 5.54, 42.39], [-6.28, 3.68, 42.39], [-7.93, 3.97, 42.39], [-7.24, 6.61, 42.39], [-9.46, 5.68, 41.05], [-5.59, 4.27, 41.06], [-4.68, 9.1, 40.86], [-5.81, 6.28, 40.86], [-8.54, 5.51, 39.28], [-6.31, 3.7, 39.28], [-3.96, 9.67, 39.08], [-6.73, 6.45, 39.09], [-5.85, 6.31, 37.75], [-4.65, 9.08, 37.75], [-5.21, 4.74, 37.75], [-9.96, 5.84, 37.75], [-6.72, 6.43, 36.4], [-3.95, 9.68, 36.41], [-6.3, 3.69, 36.22], [-8.54, 5.52, 36.16], [-5.77, 6.27, 34.64], [-4.65, 9.07, 34.67], [-5.59, 4.26, 34.47], [-9.48, 5.68, 34.33], [-8.5, 5.55, 33.05], [-6.25, 3.73, 33.08], [-7.91, 3.97, 33.13], [-7.21, 6.64, 33.2], [-9.13, 5.72, 31.57], [-5.6, 4.4, 31.79], [-4.85, 9.17, 31.85], [-5.99, 6.33, 31.54]], "largest_force_eV_per_A": 0.052}, "notes_on_the_results": {"warnings": ["The joined cell has rearranged, moving an atom of Zn in Zn₂PN₃ by 1.2 Å, and another search could end elsewhere.", "The crystals have begun to react or mix, and the values include that. These atoms have lost at least half of their shortest bonds to their own crystal, and are bonded to the other: 1 Zn of Zn₂PN₃ (from N to Al)."]}, "run_times": ["structure search with the learned potential PET-MAD and D3 (280 atoms): 706 s on 16 vCPUs (Intel Xeon).", "r²SCAN+rVV10 potentials and edges of a bulk crystal in our DFT code, 2 runs (2 to 12 atoms): 5 to 8 s each on 16 vCPUs (AMD EPYC).", "HSE06 band edges of a bulk crystal in our DFT code, 2 runs (2 to 12 atoms): 9 to 15 s each on 16 vCPUs (AMD EPYC).", "r²SCAN+rVV10 relaxation of a slab in our DFT code, 3 runs (88 to 280 atoms): 52 to 1,890 s each on 16 vCPUs (Intel Xeon).", "r²SCAN+rVV10 single point of a slab in our DFT code, 3 runs (88 to 280 atoms): 53 to 879 s each on 16 vCPUs (AMD EPYC, Intel Xeon)."]}